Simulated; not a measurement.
{"material": "P2₁/c SrBiO₃(011) on Pnna BiNbO₄(010)", "family": "junctions of semiconductors and insulators", "design": {"substrate": "BiNbO4", "film": "SrBiO3", "fit": 1}, "method": "One abrupt interface between two stoichiometric slabs in vacuum, at 0 K, with the film strained to the substrate. Indices are on the axes of each space group's standard setting. Each crystal was relaxed beforehand in r²SCAN+rVV10 in VASP. The learned potential PET-MAD ranked its faces and endings, and with D3 chose the arrangement, and but for magnetic metals and some other magnets set the film's thinning and inner displacements and each slab's far face, which DFT holds as they are. r²SCAN+rVV10 in our DFT code (PAW, 480 eV, dipole correction) relaxed up to 6 Å on each side of the interface, and the same atoms of each slab alone, for up to three pairs of endings. The values are those of the pair with the highest work of separation less the cost of its two cuts, which is the potential's less what the bare slabs gain in DFT. Band edges are those of the unstrained bulk crystals in HSE06, plus any spin–orbit shift from r²SCAN in VASP, lined up by the atoms' potentials in each slab's middle, and followed to the interface along any field there.", "check_against_measurements": {"summary": "The valence offsets were compared with published measurements on 103 pairs, whatever face was measured, and the conduction offsets on 40, many of them derived from measured gaps. They were 0.91 and 0.93 eV off (root mean square). Half of the valence offsets were within 0.38 eV, but 19 missed by over 1 eV, and the worst by 3.9 eV. Sorted afterwards, those with a face that is said to be made neutral by a partly filled plane, or with a warning of a field, did no better than predicting no change, and those with a gap of over 6 eV were about 1.2 eV off. The work and the dipole are unchecked. About a fifth of the library was added after this comparison: most of its magnets, ordered alloys and semimetals, every crystal of over 24 atoms, and those with Pr, Nd or a noble gas.", "properties": {"valence offset": {"bar": "missed, with a mean error in a change of 0.92 eV, against a bar of 0.35 and 1.76 for predicting no change", "least_change_taken_as_resolved": "0.95 eV"}, "conduction offset": {"bar": "missed, with a mean error in a change of 0.70 eV, against a bar of 0.35 and 1.42 for predicting no change", "least_change_taken_as_resolved": "0.95 eV"}}}, "warnings": ["Spin–orbit coupling may close or invert SrBiO₃'s gap, which these edges don't allow for, so they may be out by a few tenths of an eV.", "Nothing tests how far the two crystals would react in time, or whether this interface could be grown. Other faces, endings or oxygen contents can give very different values."], "caution": "Some of these results are doubtful; see the notes after them.", "substrate": {"formula": "BiNbO4", "space_group": "Pnna", "lattice_lengths_A": [5.681, 11.672, 4.98], "face": "(010)", "cells_in_the_ending": 1, "outer_planes_before_relaxing": "Bi, O₂ at 1.2 Å, O₂ at 2.2 Å, Nb₂ at 2.9 Å (the cut goes through a plane of Bi₂, and leaves it partly filled, with Bi)", "on_the_relaxed_bare_face": "each element's outermost atom lies at a depth of 0.0 Å for Bi, 0.5 Å for O and 2.1 Å for Nb", "hse06_gap_eV": 4.14, "r2scan_rvv10_gap_without_spin_orbit_coupling_eV": 3.42, "spin_orbit_coupling_included": true, "bare_ionisation_energy_eV": 5.98, "bare_electron_affinity_eV": 1.84}, "film": {"formula": "SrBiO3", "space_group": "P2_1/c", "lattice_lengths_A": [5.937, 6.121, 10.35], "face": "(011)", "cells_in_the_ending": 1, "outer_planes_before_relaxing": "Bi, SrO at 0.9 Å, O₃ at 1.2 Å, SrO₂ at 1.6 Å (the cut goes through a plane of Bi₂, and leaves it partly filled, with Bi)", "on_the_relaxed_bare_face": "each element's outermost atom lies at a depth of 0.0 Å for Bi, 0.6 Å for O and 0.8 Å for Sr", "note": "The lattice lengths are the unstrained crystal's, and the bare levels the strained film's.", "hse06_gap_eV": 1.09, "r2scan_rvv10_gap_without_spin_orbit_coupling_eV": 0.68, "spin_orbit_coupling_included": true, "bare_ionisation_energy_eV": 3.91, "bare_electron_affinity_eV": 2.82}, "fit": "1 cell of SrBiO₃(011) on 2 of BiNbO₄(010), with [100] along [100], in 56.6 Å² and 196 atoms; the film is strained by −4.3% and −4.8% in the plane and +4.4% along its normal", "values": {"valence_offset_eV": 1.49, "conduction_offset_eV": -1.56, "work_of_separation_J_per_m2": 1.17, "shortest_distance_across_A": 2.12, "interface_dipole_eV": -0.58, "alignment": "straddling (type I), with the lower conduction edge in SrBiO₃ and the higher valence edge in SrBiO₃"}, "standard_errors": {}, "definitions": {"valence_offset_eV": "The film's valence edge less the substrate's.", "conduction_offset_eV": "The film's conduction edge less the substrate's.", "work_of_separation_J_per_m2": "The energy to part the interface into two relaxed slabs, with the film still strained.", "shortest_distance_across_A": "The shortest distance between an atom of the substrate and one of the film.", "interface_dipole_eV": "How far joining raises the film's levels against the substrate's, from where a common vacuum level puts them."}, "search": ["the learned potential PET-MAD, with D3's dispersion, relaxed 32 placings, and has a work of separation of 1.23 J/m² for this one", "BiNbO₄ ends, before relaxing and in one cell of its face, in Bi, O₂ at 1.2 Å, O₂ at 2.2 Å, Nb₂ at 2.9 Å (the cut goes through a plane of Bi₂, and leaves it partly filled, with Bi)", "SrBiO₃ ends, before relaxing and in one cell of its face, in Bi, SrO at 0.9 Å, O₃ at 1.2 Å, SrO₂ at 1.6 Å (the cut goes through a plane of Bi₂, and leaves it partly filled, with Bi)"], "other_endings": [], "bonding": "shortest distance across 2.12 Å (O–Bi, the film's atom first); contacts within 1.17 times their covalent radii and 0.7 Å of both atoms' shortest: O–Bi 7.1 per nm² at 2.12–2.45 Å, Bi–O 3.5 per nm² at 2.16–2.22 Å, Sr–O 5.3 per nm² at 2.50–2.86 Å", "structure": {"cell_A": [[0.0, 5.681, 0.0], [-9.96, 0.0, 0.0], [0.0, 0.0, 64.0]], "symbols": "Bi O O O O Nb Nb O O O O Bi Bi O O O O Nb Nb O O O O Bi Bi O O O O Nb Nb O O O O Bi Bi O O O O Nb Nb O O O O Bi Bi O O O O Nb Nb O O O O Bi Bi O O O O Nb Nb O O O O Bi Bi O O O O Nb Nb O O O O Bi Bi O O O O Nb Nb O O O O Bi Bi O Sr O O O Sr O O Bi Bi O O Sr O O O Sr O Bi Bi O Sr O O O Sr O O Bi Bi O O Sr O O O Sr O Bi Bi O Sr O O O Sr O O Bi Bi O O Sr O O O Sr O Bi Bi O Sr O O O Sr O O Bi Bi O O Sr O O O Sr O Bi Bi O Sr O O O Sr O O Bi Bi O O Sr O O O Sr O Bi", "substrate_atoms": 96, "positions_from_the_learned_potential_A": [[-1.4, 4.16, 7.75], [-4.69, 5.04, 8.47], [-0.61, 2.34, 8.32], [-2.52, 0.7, 9.53], [-2.39, 3.71, 9.54], [-1.27, 1.89, 10.09], [-3.86, 4.85, 10.21], [-5.0, 0.7, 10.88], [-9.89, 3.49, 10.85], [-2.94, 5.19, 11.96], [-2.09, 2.36, 11.86], [-1.37, 4.26, 13.06], [-3.61, 1.42, 13.06], [-2.07, 0.47, 14.21], [-2.91, 3.31, 14.21], [-0.02, 4.88, 15.31], [-4.96, 2.04, 15.31], [-3.73, 3.7, 15.98], [-1.24, 0.86, 15.98], [-2.47, 4.88, 16.65], [-2.51, 2.04, 16.65], [-0.42, 0.47, 17.74], [-4.56, 3.31, 17.74], [-1.12, 4.26, 18.89], [-3.86, 1.42, 18.89], [-4.56, 5.21, 20.05], [-0.42, 2.37, 20.05], [-2.51, 0.8, 21.14], [-2.47, 3.64, 21.14], [-1.24, 1.98, 21.81], [-3.73, 4.82, 21.81], [-4.96, 0.8, 22.48], [-0.02, 3.64, 22.48], [-2.91, 5.21, 23.58], [-2.07, 2.37, 23.58], [-1.37, 4.26, 24.73], [-3.61, 1.42, 24.73], [-1.99, 0.54, 25.87], [-3.0, 3.37, 25.84], [-0.26, 4.61, 27.1], [-4.66, 1.73, 27.15], [-3.76, 3.61, 27.68], [-1.11, 0.77, 27.68], [-2.71, 5.03, 28.21], [-2.21, 2.21, 28.22], [-0.63, 0.33, 29.57], [-4.33, 3.22, 29.5], [-3.69, 1.23, 30.11], [-6.38, 4.16, 7.75], [-9.67, 5.04, 8.47], [-5.59, 2.34, 8.32], [-7.5, 0.7, 9.53], [-7.37, 3.71, 9.54], [-6.25, 1.89, 10.09], [-8.84, 4.85, 10.21], [-0.02, 0.7, 10.88], [-4.91, 3.49, 10.85], [-7.92, 5.19, 11.96], [-7.07, 2.36, 11.86], [-6.35, 4.26, 13.06], [-8.59, 1.42, 13.06], [-7.05, 0.47, 14.21], [-7.89, 3.31, 14.21], [-5.0, 4.88, 15.31], [-9.93, 2.04, 15.31], [-8.71, 3.7, 15.98], [-6.22, 0.86, 15.98], [-7.44, 4.88, 16.65], [-7.49, 2.04, 16.65], [-5.4, 0.47, 17.74], [-9.54, 3.31, 17.74], [-6.1, 4.26, 18.89], [-8.84, 1.42, 18.89], [-9.54, 5.21, 20.05], [-5.4, 2.37, 20.05], [-7.49, 0.8, 21.14], [-7.44, 3.64, 21.14], [-6.22, 1.98, 21.81], [-8.71, 4.82, 21.81], [-9.93, 0.8, 22.48], [-5.0, 3.64, 22.48], [-7.89, 5.21, 23.58], [-7.05, 2.37, 23.58], [-6.35, 4.26, 24.73], [-8.59, 1.42, 24.73], [-6.94, 0.56, 25.81], [-7.95, 3.37, 25.85], [-5.25, 4.62, 27.06], [-9.65, 1.73, 27.01], [-8.73, 3.61, 27.71], [-6.15, 0.69, 27.58], [-7.7, 5.05, 28.19], [-7.23, 2.14, 28.22], [-5.74, 0.39, 29.57], [-9.48, 3.09, 29.4], [-7.72, 1.16, 30.24], [-3.76, 1.32, 56.25], [-2.39, 5.59, 55.66], [-0.06, 1.13, 55.29], [-5.43, 0.63, 55.31], [-7.74, 2.67, 54.89], [-8.11, 5.45, 54.82], [-5.74, 4.0, 54.69], [-0.59, 3.43, 54.92], [-3.52, 2.68, 54.71], [-7.04, 1.14, 53.79], [-2.15, 4.19, 53.92], [-1.05, 0.16, 53.19], [-3.89, 4.8, 53.02], [-8.95, 4.03, 53.0], [-5.72, 2.26, 52.63], [-6.72, 5.17, 52.5], [-8.49, 1.7, 52.34], [-3.47, 1.39, 52.28], [-1.61, 3.1, 52.16], [-0.36, 1.16, 51.27], [-5.32, 4.05, 51.21], [-9.21, 5.01, 50.45], [-7.2, 1.08, 50.23], [-2.23, 0.6, 50.11], [-3.96, 2.83, 49.9], [-5.02, 0.09, 49.83], [-1.79, 3.91, 49.66], [-6.89, 3.43, 49.66], [-9.61, 2.3, 49.36], [-3.64, 1.17, 48.66], [-8.62, 4.01, 48.66], [-7.63, 0.05, 47.96], [-0.39, 4.61, 47.66], [-5.48, 4.11, 47.66], [-2.26, 2.26, 47.5], [-3.31, 5.2, 47.42], [-5.05, 1.76, 47.22], [-0.08, 1.27, 47.09], [-8.02, 3.02, 46.88], [-6.91, 1.17, 46.07], [-1.93, 4.01, 46.07], [-5.8, 5.01, 45.27], [-3.79, 1.08, 45.05], [-8.78, 0.6, 44.93], [-0.55, 2.83, 44.72], [-1.61, 0.09, 44.65], [-8.34, 3.91, 44.48], [-3.48, 3.43, 44.48], [-6.2, 2.3, 44.18], [-0.23, 1.17, 43.48], [-5.21, 4.01, 43.48], [-4.21, 0.05, 42.78], [-6.94, 4.61, 42.48], [-2.07, 4.11, 42.48], [-8.81, 2.26, 42.32], [-9.86, 5.2, 42.24], [-1.64, 1.76, 42.03], [-6.62, 1.27, 41.91], [-4.61, 3.02, 41.69], [-3.5, 1.17, 40.89], [-8.48, 4.01, 40.89], [-2.39, 5.01, 40.08], [-0.38, 1.08, 39.87], [-5.37, 0.6, 39.75], [-7.1, 2.83, 39.54], [-8.16, 0.09, 39.47], [-4.93, 3.91, 39.3], [-0.06, 3.43, 39.3], [-2.79, 2.3, 39.0], [-6.77, 1.17, 38.3], [-1.8, 4.01, 38.3], [-0.8, 0.05, 37.6], [-3.52, 4.61, 37.3], [-8.62, 4.11, 37.3], [-5.4, 2.26, 37.13], [-6.45, 5.2, 37.06], [-8.19, 1.76, 36.85], [-3.21, 1.27, 36.72], [-1.2, 3.02, 36.51], [-0.06, 1.19, 35.78], [-5.1, 4.0, 35.7], [-8.98, 5.03, 34.75], [-6.93, 1.09, 34.52], [-1.74, 0.7, 34.3], [-3.62, 2.82, 34.5], [-4.64, 0.22, 34.64], [-1.55, 3.93, 34.08], [-6.51, 3.51, 34.0], [-9.24, 2.3, 33.89], [-3.48, 1.18, 33.23], [-8.3, 3.95, 33.04], [-7.5, 0.03, 32.28], [-0.18, 4.29, 32.05], [-5.3, 4.13, 31.61], [-2.32, 2.32, 31.79], [-3.01, 5.23, 32.0], [-4.98, 1.59, 31.89], [-0.33, 1.03, 32.11], [-7.47, 2.93, 31.39], [-1.32, 3.99, 30.2]], "relaxed_positions_A": [[-1.4, 4.16, 7.75], [-4.69, 5.04, 8.47], [-0.61, 2.34, 8.32], [-2.52, 0.7, 9.53], [-2.39, 3.71, 9.54], [-1.27, 1.89, 10.09], [-3.86, 4.85, 10.21], [-5.0, 0.7, 10.88], [-9.89, 3.49, 10.85], [-2.94, 5.19, 11.96], [-2.09, 2.36, 11.86], [-1.37, 4.26, 13.06], [-3.61, 1.42, 13.06], [-2.07, 0.47, 14.21], [-2.91, 3.31, 14.21], [-0.02, 4.88, 15.31], [-4.96, 2.04, 15.31], [-3.73, 3.7, 15.98], [-1.24, 0.86, 15.98], [-2.47, 4.88, 16.65], [-2.51, 2.04, 16.65], [-0.42, 0.47, 17.74], [-4.56, 3.31, 17.74], [-1.12, 4.26, 18.89], [-3.86, 1.42, 18.89], [-4.56, 5.21, 20.05], [-0.42, 2.37, 20.05], [-2.51, 0.8, 21.14], [-2.47, 3.64, 21.14], [-1.24, 1.98, 21.81], [-3.73, 4.82, 21.81], [-4.96, 0.8, 22.48], [-0.02, 3.64, 22.48], [-2.91, 5.21, 23.58], [-2.07, 2.37, 23.58], [-1.37, 4.26, 24.73], [-3.61, 1.42, 24.73], [-1.99, 0.53, 25.87], [-3.01, 3.37, 25.84], [-0.25, 4.6, 27.1], [-4.67, 1.72, 27.16], [-3.75, 3.6, 27.68], [-1.11, 0.75, 27.68], [-2.71, 5.03, 28.21], [-2.21, 2.21, 28.22], [-0.63, 0.32, 29.57], [-4.33, 3.21, 29.51], [-3.7, 1.23, 30.12], [-6.38, 4.16, 7.75], [-9.67, 5.04, 8.47], [-5.59, 2.34, 8.32], [-7.5, 0.7, 9.53], [-7.37, 3.71, 9.54], [-6.25, 1.89, 10.09], [-8.84, 4.85, 10.21], [-0.02, 0.7, 10.88], [-4.91, 3.49, 10.85], [-7.92, 5.19, 11.96], [-7.07, 2.36, 11.86], [-6.35, 4.26, 13.06], [-8.59, 1.42, 13.06], [-7.05, 0.47, 14.21], [-7.89, 3.31, 14.21], [-5.0, 4.88, 15.31], [-9.93, 2.04, 15.31], [-8.71, 3.7, 15.98], [-6.22, 0.86, 15.98], [-7.44, 4.88, 16.65], [-7.49, 2.04, 16.65], [-5.4, 0.47, 17.74], [-9.54, 3.31, 17.74], [-6.1, 4.26, 18.89], [-8.84, 1.42, 18.89], [-9.54, 5.21, 20.05], [-5.4, 2.37, 20.05], [-7.49, 0.8, 21.14], [-7.44, 3.64, 21.14], [-6.22, 1.98, 21.81], [-8.71, 4.82, 21.81], [-9.93, 0.8, 22.48], [-5.0, 3.64, 22.48], [-7.89, 5.21, 23.58], [-7.05, 2.37, 23.58], [-6.35, 4.26, 24.73], [-8.59, 1.42, 24.73], [-6.93, 0.57, 25.81], [-7.94, 3.36, 25.85], [-5.24, 4.62, 27.07], [-9.65, 1.73, 27.01], [-8.72, 3.6, 27.72], [-6.15, 0.68, 27.57], [-7.7, 5.05, 28.2], [-7.24, 2.13, 28.23], [-5.74, 0.39, 29.58], [-9.49, 3.09, 29.41], [-7.71, 1.16, 30.26], [-3.76, 1.31, 56.26], [-2.39, 5.59, 55.67], [-0.07, 1.12, 55.3], [-5.43, 0.63, 55.31], [-7.74, 2.67, 54.9], [-8.11, 5.44, 54.83], [-5.74, 3.99, 54.7], [-0.6, 3.43, 54.93], [-3.52, 2.68, 54.71], [-7.04, 1.13, 53.8], [-2.15, 4.18, 53.93], [-1.05, 0.15, 53.2], [-3.89, 4.79, 53.03], [-8.96, 4.02, 53.01], [-5.72, 2.25, 52.64], [-6.72, 5.17, 52.5], [-8.49, 1.7, 52.34], [-3.47, 1.39, 52.29], [-1.61, 3.1, 52.17], [-0.36, 1.15, 51.28], [-5.33, 4.05, 51.22], [-9.22, 5.0, 50.46], [-7.21, 1.08, 50.24], [-2.23, 0.59, 50.12], [-3.97, 2.83, 49.91], [-5.02, 0.09, 49.84], [-1.8, 3.91, 49.67], [-6.89, 3.43, 49.67], [-9.62, 2.29, 49.37], [-3.64, 1.17, 48.67], [-8.62, 4.01, 48.67], [-7.63, 0.05, 47.97], [-0.39, 4.6, 47.67], [-5.49, 4.11, 47.67], [-2.26, 2.26, 47.51], [-3.32, 5.19, 47.43], [-5.05, 1.75, 47.23], [-0.08, 1.26, 47.1], [-8.02, 3.01, 46.88], [-6.92, 1.17, 46.08], [-1.94, 4.01, 46.08], [-5.8, 5.0, 45.27], [-3.79, 1.08, 45.06], [-8.78, 0.59, 44.94], [-0.55, 2.83, 44.73], [-1.61, 0.09, 44.66], [-8.34, 3.91, 44.49], [-3.48, 3.43, 44.49], [-6.21, 2.29, 44.19], [-0.23, 1.17, 43.49], [-5.21, 4.01, 43.49], [-4.22, 0.05, 42.79], [-6.94, 4.6, 42.49], [-2.07, 4.11, 42.49], [-8.81, 2.26, 42.33], [-9.86, 5.19, 42.25], [-1.64, 1.75, 42.04], [-6.63, 1.26, 41.91], [-4.61, 3.01, 41.7], [-3.5, 1.17, 40.9], [-8.48, 4.01, 40.9], [-2.39, 5.0, 40.09], [-0.38, 1.08, 39.88], [-5.37, 0.59, 39.76], [-7.1, 2.83, 39.55], [-8.16, 0.09, 39.47], [-4.93, 3.91, 39.31], [-0.07, 3.43, 39.31], [-2.79, 2.29, 39.01], [-6.78, 1.17, 38.31], [-1.8, 4.01, 38.31], [-0.8, 0.05, 37.6], [-3.53, 4.6, 37.3], [-8.62, 4.11, 37.31], [-5.4, 2.26, 37.14], [-6.45, 5.19, 37.07], [-8.19, 1.75, 36.86], [-3.22, 1.26, 36.73], [-1.2, 3.01, 36.52], [-0.06, 1.18, 35.78], [-5.1, 3.99, 35.71], [-8.98, 5.03, 34.77], [-6.93, 1.08, 34.54], [-1.75, 0.68, 34.32], [-3.61, 2.81, 34.53], [-4.65, 0.22, 34.65], [-1.55, 3.92, 34.09], [-6.51, 3.49, 34.01], [-9.25, 2.29, 33.9], [-3.48, 1.18, 33.25], [-8.29, 3.94, 33.05], [-7.5, 0.03, 32.31], [-0.17, 4.29, 32.05], [-5.29, 4.13, 31.64], [-2.32, 2.32, 31.83], [-2.99, 5.22, 32.02], [-4.98, 1.58, 31.9], [-0.33, 1.02, 32.11], [-7.45, 2.93, 31.4], [-1.32, 3.99, 30.2]], "largest_force_eV_per_A": 0.066}, "notes_on_the_results": {"known_limit": "BiNbO₄'s gap here, which adds spin–orbit shifts from r²SCAN in VASP to HSE06's edges at a set of k-points, is probably wider than HSE06's own. ", "warnings": ["BiNbO₄'s bare levels, and so the dipole, are those of its partly filled plane, and may be far from a real surface's. So may the line-up, where the crystals hardly bond.", "In the slab of SrBiO₃, the elements' potentials have shifted from the bulk's by amounts that differ by 0.32 eV, and their mean places its edges.", "SrBiO₃'s bare levels, and so the dipole, are those of its partly filled plane, and may be far from a real surface's. So may the line-up, where the crystals hardly bond.", "The joined cell has rearranged, moving an atom of Bi in BiNbO₄ by 1.2 Å, and another search could end elsewhere.", "The crystals have begun to react or mix, and the values include that. These atoms have lost at least half of their shortest bonds to their own crystal, and are bonded to the other: 1 O of BiNbO₄ (from Bi to Bi)."]}, "run_times": ["structure search with the learned potential PET-MAD and D3 (196 atoms): 688 s on 16 vCPUs (AMD EPYC).", "r²SCAN+rVV10 potentials and edges of a bulk crystal in our DFT code, 2 runs (20 to 24 atoms): 6 to 9 s each on 16 vCPUs (AMD EPYC).", "HSE06 band edges of a bulk crystal in our DFT code, 2 runs (20 to 24 atoms): 8 to 9 s each on 60 vCPUs (AMD EPYC).", "r²SCAN+rVV10 relaxation of a slab in our DFT code, 3 runs (96 to 196 atoms): 122 to 716 s each on 16 vCPUs (Intel Xeon).", "r²SCAN+rVV10 single point of a slab in our DFT code, 3 runs (96 to 196 atoms): 48 to 314 s each on 16 vCPUs (Intel Xeon)."]}